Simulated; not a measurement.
{"material": "amorphous C₉₁H₉ at 3.365 g/cm³", "nominal_atomic_percent": {"C": 91.0, "H": 9.0}, "how_its_cells_were_made": "Learned potentials (NEPs) cooled 6 melts of about 109 atoms (starting temperature 4000 K) at 35 K/ps, at the stated density. Of several coolings of each, the amorphous one of lowest energy was annealed by the learned potential PET-MAD. The amorphous ones were 1 from NEP89. VASP, in r²SCAN+rVV10 without spin, then relaxed each glass's atoms at 0 K. Springs hindered gas molecules from forming while it was hot. The density is an input. So fast a quench leaves far more dangling bonds than a real film has, and the composition may really crystallise or unmix.", "no_result": "Its thermal conductivity was to be calculated by the theory of Allen and Feldman, in r²SCAN+rVV10 by our DFT code. Our mean needs 3 amorphous cells with a value, and it had 1.", "notes_on_the_results": {"remarks": ["5 of the 6 melts ended with crystallites or stacked layers, and are left out."]}, "run_times": ["r²SCAN+rVV10 relaxation, perturbation theory and Allen–Feldman sums in our DFT code (109 atoms): 310 s on 16 vCPUs (AMD EPYC)."]}